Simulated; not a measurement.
{"formula": "Mn3NiAl4", "space_group": "P4/mmm", "property": "magnetocrystalline anisotropy and orbital moments", "method": {"name": "r²SCAN with spin–orbit coupling, in the projected form, by second variation, summed by tetrahedra", "program": "dft", "known_error": "On 20 ferromagnetic metals in our tests, given their measured structures and orders, it had the measured easy direction for 16 and the anisotropy constant within a factor of two for 10, but another order can reverse its sign. r²SCAN has no unique form for spins that can tilt. On 60 random magnets with small cells, in the DFT code but with smearing, older PAW data and coarser k-meshes, the spin–orbit part in its multicollinear form, which we trust less, differed from the projected form's by a median of 21%, and had the other sign for 6. In the projected form, second variation came within 10% of self-consistent runs for 56 of the 58 of those that had both."}, "notes": ["The anisotropy field is 2K/M, the magnetic hardness is √(K/μ₀M²), and the bound on the energy product is for a coercivity as large as that field.", "The anisotropy is for 0 K, and includes the dipolar energy. We haven't tested the orbital moments against measurements.", "The remaining notes are on the crystal's structure and ground state.", "r²SCAN can give a metal moments that are too large, or that the real one lacks, and can choose the wrong order.", "r²SCAN's large moments on Mn made several metals' volumes over 5% too large in our tests."], "caution": "The crystal's structure or ground state is in some doubt; see the notes after the results.", "values": {"anisotropy_constant_MJ_per_m3": 0.21, "anisotropy_energy_meV_per_magnetic_atom": 0.045, "easy_axis": "c", "direction_is_clear_of_the_k_point_error": true, "anisotropy_field_T": 1.6, "magnetic_hardness_parameter": 1.56, "bound_on_the_energy_product_kJ_per_m3": 21, "spin_magnetisation_T": 0.33, "orbital_moments_μB": {"spins along c": {"Mn1": 0.017, "Mn2": 0.017, "Ni": 0.003}, "spins along a": {"Mn1": 0.012, "Mn2": 0.012, "Ni": 0.0}}}, "structure": {"cell": {"a": 2.793, "c": 13.626}, "sites": [["Mn", "1a", 0, 0, 0], ["Mn", "2g", 0, 0, 0.2607], ["Ni", "1b", 0, 0, 0.5], ["Al", "2h", 0.5, 0.5, 0.13], ["Al", "2h", 0.5, 0.5, 0.3905]], "relaxed_in": "r²SCAN", "starting_structure": "a guess, made by putting other elements into another crystal's structure, and relaxing or resizing it with learned potentials"}, "ground_state": {"method": "r²SCAN", "program": "dft", "energy_above_hull_meV_per_atom": 5, "magnetic_order": "ferrimagnetic"}, "notes_on_the_results": {"notes": ["In the calculated order, spins are parallel out to 2.79 Å, and opposed in all of the Mn1–Mn2 pairs at 3.55 Å and in none of the Mn1–Mn1 pairs at 3.95 Å. An element's sites are numbered as they come in the structure. The real crystal's pattern can be another.", "Spin–orbit coupling is added to the collinear state by second variation. In r²SCAN the spin moments within atomic spheres are Mn1 −3.12, Mn2 3.11, Al2 −0.06 μB.", "The easy axis is c. Spins at right angles to it, along a, cost 0.045 meV per magnetic atom more, so K = 0.206 MJ/m³, to within about 0.011 from the k-points and how they are summed.", "In meV per magnetic atom, the energy along a less that along c is made of +0.189 from spin–orbit coupling in second variation with smearing, +0.002 from removing the smearing and −0.145 from the dipolar fields between the atoms (without a sample's shape). Half the change in each element's spin–orbit energy is Mn +0.180, Ni +0.008, Al +0.001. That splits what two elements cause together equally between them, and would add up to the first part if second order were exact.", "Orbital moments are means over a site's atoms, projected on orthogonalised (Löwdin) atomic orbitals, in second variation, and positive where parallel to the atom's spin.", "The dipolar part is summed over the spin density of the run without spin–orbit coupling. It leaves out each atom's field on itself, taking an atom to be all the points that lie nearest to it. With touching spheres as the atoms, it would be −0.144 meV per magnetic atom, in place of −0.145.", "In its projected form, r²SCAN sees the spin density only along the direction that is being tested, so a tilt of the spins away from that direction has no exchange field.", "The finest k-mesh has 4,056 points. The directions' energies are summed on it by tetrahedra, which have no smearing but converge more slowly with the k-mesh. The density, the spin and orbital moments and the elements' shares have a Gaussian smearing of 0.1 eV. The PAW data and the cutoff, of 528 eV, are the defaults of the DFT code.", "The remaining notes are on the crystal's structure and ground state.", "Learned potentials relaxed some other structures of this formula and put them higher, and DFT didn't calculate them, so one may still be lower."]}, "run_times": {"this_property": ["r²SCAN single point (8 atoms, 507 k-points, spin-polarised): 17 s on 4 vCPUs (Intel Xeon).", "NumPy and SciPy, dipolar sum over the spin density: 6 s on 4 vCPUs (Intel Xeon).", "r²SCAN single point with force-theorem magnetic anisotropy, continued from the converged state (8 atoms, 507 k-points, 4,056-point k-mesh for the non-self-consistent bands, spin-polarised): 2.0 min on 4 vCPUs (Intel Xeon).", "Together these used 9.7 vCPU-minutes."]}}